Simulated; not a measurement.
{"property": "nucleation of a metal on a surface: a small cluster, flat against heaped", "metal": "Re", "atoms": 6, "substrate": "bare RuAl(110)", "series": ["Re clusters on bare RuAl(110), by the number of atoms", "Clusters of 6 atoms on bare RuAl(110), by the metal", "Clusters of 6 Re atoms, by the substrate"], "slab": "The slab was cut from the bulk crystal, with 4 atomic layers. The lowest 2 are held at the bulk's places. Its cell has 64 atoms. In r²SCAN+rVV10 this slab is slightly lower with weak magnetic moments, which may be an artefact of the functional.", "method": "Plane-wave PAW DFT, with a dipole correction, a 3×3 k-mesh and 0.15 eV of Gaussian smearing, from which the energies are extrapolated to none. PBEsol (cutoff 420 eV) chose the structures. r²SCAN+rVV10 (450 eV) and RPBE (420 eV) relaxed those again wherever they give a value, with no wider search. All are on r²SCAN+rVV10's lattice. In the DFT code each final energy had a search for lower electronic states with collinear spins, which doesn't try every magnetic order. There is no spin–orbit, zero-point or thermal term, and no vibrations were calculated. The free atom is in each method's lowest state, which needn't be the real atom's.", "search": "The learned potentials PET-MAD-S v1.6.0 and PET-OMat-S v1.0.0 (with D3) and a third one relaxed 530 random, grown and altered starts, and any that split or came within 4.3 Å of its periodic image was dropped. PBEsol at 420 eV on a 2×2 k-mesh shifted off Γ began to relax 22 of their low structures, and went on with 3, of which 3 had the full settings. A potential also chose some of the relaxations' steps, but every structure here ends on DFT's own forces (at most 0.06 eV/Å, or 0.08 in the other relaxed methods).", "definitions": "A cluster is heaped if an atom sits on top of others, or stands over 1.2 Å above one and clearly further from the slab, so an upright one counts. Any other is called flat, and can be tilted, puckered or even three-dimensional. Either may be a saddle. One under which a bond of the slab has parted counts apart, as reacted. Reactions, alloying and defects weren't searched for. But for their difference, the energies are of the lower of flat and heaped, and a positive binding is a gain.", "known_errors": "This method missed our own marks against measurements. In r²SCAN+rVV10, dimers' binding on metals had a median error of 47% (0.09 eV; always guessing the measured median gives 34%), too strong in 6 of 14, with the right sign in 10 of 11 changes over 0.1 eV. Lone atoms' binding, nearly all on metals, had a median error of 26% (0.53 eV; always guessing the measured median gives 15%), too strong in 21 of 26, with the right sign in 48 of 62 changes over 0.1 eV. Whether the flat cluster of six is the lower gave the observed wetting in 50 of 59 pairs, and wrongly said 'wets' in 9 and 'does not wet' in 0, while guessing that metals alone are wetted gets 50. No nitride, silica or passivated face was among these. A search of twice the effort from another seed, on 25 random pairs of this sort, ended over 0.1 eV lower for 8 of 129 structures and as much higher for 1 (by at most 1.2 eV, or 11% of that one's binding against free atoms). It found 6 forms that the first hadn't, and missed 3. With a denser mesh (and a metal one layer thicker) or a wider sheet, the binding per atom of 12 clusters of four against free atoms moved by at most 0.09 eV (2%). Heaped less flat moved by at most 0.11 eV (10% of its mean size), but for one case whose new search missed the lowest heap, by 2.0 eV.", "doubts": ["Some of these results are doubtful; see the notes after them."], "energies_eV": {"heaped less flat, for the whole cluster (positive if flat is lower)": {"PBEsol": 0.32, "r²SCAN+rVV10": 0.24, "RPBE": 0.29}, "binding per atom, against lone adatoms": {"PBEsol": 0.85, "r²SCAN+rVV10": 0.88, "RPBE": 0.9}, "binding of the last atom, against a lone adatom": {"PBEsol": 1.46, "r²SCAN+rVV10": 1.39, "RPBE": 1.49}, "energy per atom over the bulk metal": {"PBEsol": 1.42, "r²SCAN+rVV10": 1.45, "RPBE": 1.28}, "binding per atom, against free atoms": {"PBEsol": 7.36, "r²SCAN+rVV10": 6.51, "RPBE": 5.77}, "binding against two clusters, of 4 and 2 atoms": {"PBEsol": 1.5, "r²SCAN+rVV10": 1.57, "RPBE": 1.4}, "binding against two clusters, of 3 and 3 atoms": {"PBEsol": 2.75, "r²SCAN+rVV10": 2.56, "RPBE": 2.56}}, "agreement_on_the_sign": {"heaped less flat, for the whole cluster (positive if flat is lower)": "all 3 methods agree", "binding per atom, against lone adatoms": "all 3 methods agree"}, "structures_in_PBEsol": {"surface_cell_ang": [[11.91, 0.0], [-5.95, 8.42]], "flat": {"shape": "planar", "raised_atoms": 0, "distances_between_neighbours_ang": [2.31, 2.36, 2.36, 2.56, 2.56, 2.6, 2.6, 3.25, 3.25], "each_atom's_nearest_in_the_slab_ang": ["Ru 2.59, Ru 2.59, Al 2.61", "Al 2.54, Ru 2.76, Ru 2.76", "Ru 2.45, Al 2.50, Ru 2.74", "Ru 2.39, Al 2.55, Ru 2.67", "Ru 2.45, Al 2.50, Ru 2.74", "Ru 2.39, Al 2.55, Ru 2.67"], "heights_over_the_clean_slab's_highest_atom_but_H_ang": [1.99, 2.09, 1.94, 1.92, 1.94, 1.92], "largest_move_of_a_slab_atom_but_H_ang": 0.26, "bader_charge_e": -1.23, "atoms'_Hirshfeld_moments_muB": [0.0, 0.0, 0.0, 0.0, 0.0, 0.0], "moment_of_the_cell_muB": 0.0, "work_function_eV": 4.65, "binding_within_the_cluster_lifted_off_and_frozen_eV": 22.88, "binding_of_that_frozen_cluster_to_the_slab_eV": 21.3, "distance_to_its_periodic_image_ang": 6.1, "atoms_from_its_middle_ang": ["Re 0.00 1.36 0.02", "Re 0.00 -0.95 0.12", "Re 2.54 1.08 -0.02", "Re 2.57 -1.28 -0.05", "Re -2.54 1.08 -0.03", "Re -2.57 -1.28 -0.05"], "nearest_slab_atoms_ang": ["Ru 1.39 -2.16 -1.93", "Ru -1.39 -2.16 -1.93", "Ru -1.47 2.14 -1.96", "Ru 1.47 2.14 -1.96", "Al -2.99 -0.03 -2.22", "Al 2.99 -0.03 -2.22", "Al 0.00 0.02 -2.22", "Ru -4.40 -2.11 -1.81", "Ru 4.40 -2.11 -1.81", "Ru -4.40 2.03 -1.79", "Ru 4.41 2.04 -1.79"]}, "heaped": {"shape": "three-dimensional", "raised_atoms": 1, "distances_between_neighbours_ang": [2.41, 2.44, 2.48, 2.48, 2.48, 2.5, 2.51, 2.53, 2.6], "each_atom's_nearest_in_the_slab_ang": ["Ru 2.38, Ru 2.55", "Ru 2.40, Ru 2.56", "Al 2.59, Ru 2.67, Al 2.71", "Ru 2.30, Ru 2.40", "Al 2.55, Al 2.58, Ru 2.62, Ru 2.63", "Ru 3.58"], "heights_over_the_clean_slab's_highest_atom_but_H_ang": [1.92, 1.9, 2.05, 1.83, 1.86, 3.62], "largest_move_of_a_slab_atom_but_H_ang": 0.35, "bader_charge_e": -1.21, "atoms'_Hirshfeld_moments_muB": [0.0, 0.0, 0.0, 0.0, 0.0, 0.0], "moment_of_the_cell_muB": 0.0, "work_function_eV": 4.22, "binding_within_the_cluster_lifted_off_and_frozen_eV": 23.53, "binding_of_that_frozen_cluster_to_the_slab_eV": 20.33, "distance_to_its_periodic_image_ang": 5.2, "atoms_from_its_middle_ang": ["Re -1.50 -0.75 -0.28", "Re 1.99 -0.60 -0.29", "Re 0.09 1.18 -0.15", "Re -1.16 3.30 -0.37", "Re 0.29 -2.47 -0.33", "Re 0.30 -0.67 1.43"], "nearest_slab_atoms_ang": ["Ru 0.32 3.61 -2.10", "Ru -2.91 -0.59 -2.19", "Ru -2.73 3.64 -2.15", "Ru 3.45 -0.50 -2.19", "Al 1.93 -2.59 -2.27", "Ru 0.22 -0.58 -2.15", "Al -1.39 -2.70 -2.28", "Al -1.40 1.46 -2.25", "Ru 0.34 -4.53 -1.97", "Al 1.83 1.52 -2.19", "Al -1.16 5.75 -2.13"]}}, "lone_adatom": {"binding_against_the_free_atom_eV": {"PBEsol": 6.51, "r²SCAN+rVV10": 5.63, "RPBE": 4.87}, "in_PBEsol": {"each_atom's_nearest_in_the_slab_ang": ["Ru 2.27, Ru 2.27"], "heights_over_the_clean_slab's_highest_atom_but_H_ang": [1.58], "largest_move_of_a_slab_atom_but_H_ang": 0.14, "bader_charge_e": -0.57, "atoms'_Hirshfeld_moments_muB": [0.0], "moment_of_the_cell_muB": 0.0, "work_function_eV": 4.44}}, "free_atom's_unpaired_electrons": {"PBEsol": 5.0, "r²SCAN+rVV10": 5.0, "RPBE": 5.0}, "bulk_metal_cohesive_energy_eV": {"PBEsol": 8.79, "r²SCAN+rVV10": 7.96, "RPBE": 7.04}, "clean_slab_in_PBEsol": {"work_function_eV": 4.78}, "other_runs": "Those of the lone adatom, the clean slab and the other references are in this pair's record of two atoms, and each smaller cluster's in its own.", "notes_on_the_results": {"doubts": ["The program questioned the state or energy of the clean slab in r²SCAN+rVV10 (lower_energy_magnetic_state).", "The clean slab is magnetic in r²SCAN+rVV10, which may be an artefact, and the energies there include whatever of that magnetism the metal quenches."]}, "run_times": ["relaxations with a learned potential, and not DFT, 5 runs (70 atoms): 1 to 10 s each on one shared H100.", "search for a cluster's structures on the learned potential PET-MAD-S v1.6.0 (70 atoms): 320 s on 8 vCPUs (Intel Xeon).", "search for a cluster's structures on the learned potential PET-OMat-S v1.0.0 (70 atoms): 302 s on 8 vCPUs (Intel Xeon).", "PBEsol points of a first look at a cluster, in the DFT code, 11 runs (70 atoms): 11 to 20 s each on one H100.", "PBEsol points of a first look at a cluster (first steps chosen on PET-OMat-S v1.0.0, corrected to them), in the DFT code, 5 runs (70 atoms): 17 to 27 s each on one H100.", "PBEsol points of a first look at a cluster (first steps chosen on PET-MAD-S v1.6.0, corrected to them), in the DFT code, 6 runs (70 atoms): 18 to 20 s each on one H100.", "PBEsol points that relax a cluster, with the search for lower states, in the DFT code, 2 runs (70 atoms): 20 s each on one H100.", "PBEsol points that relax a cluster, with the search for lower states (first steps chosen on PET-OMat-S v1.0.0, corrected to them), in the DFT code (70 atoms): 25 s on one H100.", "r²SCAN+rVV10 points that relax a cluster, with the search for lower states, in the DFT code, 2 runs (70 atoms): 39 to 42 s each on one H100.", "RPBE points that relax a cluster, with the search for lower states, in the DFT code, 2 runs (70 atoms): 21 to 23 s each on one H100.", "PBEsol single points of a cluster lifted off its slab, with the search for lower states, in the DFT code, 2 runs (6 atoms): 12 to 13 s each on one H100."]}